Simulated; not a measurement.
{"formula": "KSrCuF6", "space_group": "P312", "property": "band gap", "method": {"name": "HSE06, without phonons or spin–orbit coupling", "program": "dft", "known_error": "In our tests on 44 magnetic insulators of 3d metals, HSE06 missed the measured gap, mostly an edge of absorption, by 0.7 eV on average, and was usually too wide."}, "notes": ["Whether the gap is direct is judged in the zone of the magnetic cell, which is twice as large as the crystal's primitive cell and folds its bands.", "Excitations within a partly filled d shell can absorb light far below this gap.", "The remaining notes are on the crystal's structure and ground state.", "r²SCAN can choose the wrong magnetic order, or give one to a crystal that really has none."], "structure": {"cell": {"a": 5.779, "c": 4.964}, "sites": [["K", "1a", 0, 0, 0], ["Sr", "1d", "1/3", "2/3", 0.5], ["Cu", "1e", "2/3", "1/3", 0], ["F", "6l", 0.4128, 0.0522, 0.777]], "relaxed_in": "r²SCAN", "starting_structure": "a guess, made by putting other elements into a known structure and scaling its cell"}, "values": {"band_gap_eV": 4.28, "gap_type": "indirect, but nearly direct", "least_direct_gap_eV": 4.29}, "ground_state": {"method": "r²SCAN", "program": "dft", "energy_above_hull_meV_per_atom": 86, "band_gap_eV": 2.31, "magnetic_order": "antiferromagnetic"}, "run_times": {"this_property": ["HSE06 single point with band energies (18 atoms, 24 k-points, bands at 3 k-points, spin-polarised): 42 s on 16 vCPUs (AMD EPYC)."]}}